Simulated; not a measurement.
{"material": "Fd-3m NdPt₂(100) on P4₂/mnm GeO₂(100)", "family": "metals on semiconductors and insulators", "design": {"substrate": "GeO2", "film": "NdPt2", "fit": 1}, "method": "One abrupt interface between two stoichiometric slabs in vacuum, at 0 K, with the film strained to the substrate. Indices are on the axes of each space group's standard setting. Each crystal was relaxed beforehand in r²SCAN+rVV10 in VASP. The learned potential PET-MAD ranked its faces and endings, and with D3 chose the arrangement, and but for magnetic metals and some other magnets set the film's thinning and inner displacements and each slab's far face, which DFT holds as they are. r²SCAN+rVV10 in our DFT code (PAW, 480 eV, dipole correction) relaxed up to 6 Å on each side of the interface, and the same atoms of each slab alone, for up to three pairs of endings. The values are those of the pair with the highest work of separation less the cost of its two cuts, which is the potential's less what the bare slabs gain in DFT. Band edges are those of the unstrained bulk crystals in HSE06, plus any spin–orbit shift from r²SCAN in VASP, lined up by the atoms' potentials in each slab's middle, and followed to the interface along any field there.", "check_against_measurements": {"summary": "The barriers were compared with published measurements on 249 pairs, whatever face was measured and with a pair's two barriers related by its measured gap, and were 0.45 eV off for electrons and 0.53 for holes (root mean square), with the largest misses on wide gaps. Their differences between two substrates under one metal beat predicting none, though for electrons only narrowly without the gaps of over 5 eV, but those between two metals on one substrate didn't: they were 0.44 eV off against 0.38, though 70% of those measured at 0.2 eV or more had the right sign. The works were compared with those of 62 pairs, mostly from liquid drops on ceramics or glass and then raised by 28% (the median by which the solid metals' calculated surface energies exceed their liquids' measured surface tensions), and were 0.76 J/m² too high on average, most of all on nitrides, SiC and diamond, and their differences were worse than predicting none (1.04 against 0.54 J/m²). The dipole is unchecked. Where two metals' barriers were calculated to differ by 0.65 eV or more, the measured difference was typically a third of that, so a ranking of metals is the calculation's, and may not hold in real contacts. The 25 electron barriers that were calculated at 0.6 eV or less, with 1.5 eV or more for holes, were 0.5 eV too low on average. About a fifth of the library was added after this comparison: most of its magnets, ordered alloys and semimetals, every crystal of over 24 atoms, and those with Pr, Nd or a noble gas. Eleven electron barriers with those metals, seven of them Cr's, were then 0.77 eV off, or 0.43 without Cr on BN, which was 2.2 eV too low. Three more were stopped unfinished.", "properties": {"electron barrier": {"bar": "missed, with an error in a change of substrate of 0.63 eV, against a bar of 0.40 and 1.31 for predicting no change", "least_change_taken_as_resolved": "0.65 eV"}, "hole barrier": {"bar": "missed, with an error in a change of substrate of 0.80 eV, against a bar of 0.40 and 1.71 for predicting no change", "least_change_taken_as_resolved": "0.8 eV"}}, "failed": {"a barrier's change between two metals on one substrate": "an error of 0.44 eV, against a bar of 0.40 and 0.38 for predicting no change", "work of separation": "an error in a change of 1.04 J/m², against a bar of 0.45 and 0.54 for predicting no change"}}, "known_limit": "Against measurements of liquid metals on crystals with a gap, this method's works of separation did worse than predicting no change. They are those of ideal, clean faces, and can be many times the measured ones, above all on diamond, SiC and nitrides.", "warnings": ["The 4f electrons of Nd are held in the core, as for a trivalent atom, by pslibrary's PAW files with an added f projector that was set by agreement with VASP.", "Nothing tests how far the two crystals would react in time, or whether this interface could be grown. Other faces, endings or oxygen contents can give very different values."], "caution": "Some of these results are doubtful; see the notes after them.", "substrate": {"formula": "GeO2", "space_group": "P4_2/mnm", "lattice_lengths_A": [4.4, 4.4, 2.875], "face": "(100)", "cells_in_the_ending": 1, "outer_planes_before_relaxing": "O, Ge at 0.9 Å, O at 1.7 Å, O at 2.2 Å", "on_the_relaxed_bare_face": "each element's outermost atom lies at a depth of 0.0 Å for O and 1.0 Å for Ge", "hse06_gap_eV": 3.75, "r2scan_rvv10_gap_without_spin_orbit_coupling_eV": 2.51, "spin_orbit_coupling_included": true, "bare_ionisation_energy_eV": 9.59, "bare_electron_affinity_eV": 5.84}, "film": {"formula": "NdPt2", "space_group": "Fd-3m", "lattice_lengths_A": [7.74, 7.74, 7.74], "face": "(100)", "cells_in_the_ending": 1, "outer_planes_before_relaxing": "Nd, Pt₂ at 1.0 Å, Nd at 1.9 Å, Pt₂ at 2.9 Å", "on_the_relaxed_bare_face": "each element's outermost atom lies at a depth of 0.0 Å for Nd and 2.3 Å for Pt", "note": "The lattice lengths are the unstrained crystal's, and the bare levels the strained film's.", "bare_work_function_eV": 2.77}, "fit": "3 cells of NdPt₂(100) on 7 of GeO₂(100), with [011] along [01-1], in 88.5 Å² and 222 atoms; the film is strained by +3.0% and −4.3% in the plane and +1.1% along its normal", "values": {"electron_barrier_eV": 0.69, "hole_barrier_eV": 3.06, "work_of_separation_J_per_m2": 2.6, "shortest_distance_across_A": 2.29, "interface_dipole_eV": -3.75}, "standard_errors": {"work_of_separation_J_per_m2": 0.48, "electron_barrier_eV": 0.34, "hole_barrier_eV": 0.34, "interface_dipole_eV": 0.84, "shortest_distance_across_A": 0.07}, "definitions": {"electron_barrier_eV": "The substrate's conduction edge less the Fermi level.", "hole_barrier_eV": "The Fermi level less the substrate's valence edge.", "work_of_separation_J_per_m2": "The energy to part the interface into two relaxed slabs, with the film still strained.", "shortest_distance_across_A": "The shortest distance between an atom of the substrate and one of the film.", "interface_dipole_eV": "How far joining raises the film's levels against the substrate's, from where a common vacuum level puts them.", "standard_errors": "Rough allowances for tied endings, a field in a slab, charge in r²SCAN's bands or a semimetal's gap on the k-mesh. They aren't statistical, and leave out the method's own error."}, "search": ["the learned potential PET-MAD, with D3's dispersion, relaxed 32 placings of 3 pairs of endings, and has a work of separation of 1.83 J/m² for this one", "GeO₂ ends, before relaxing and in one cell of its face, in O, Ge at 0.9 Å, O at 1.7 Å, O at 2.2 Å", "NdPt₂ ends, before relaxing and in one cell of its face, in Nd, Pt₂ at 1.0 Å, Nd at 1.9 Å, Pt₂ at 2.9 Å", "the potential has no spin, and was given La in place of Nd"], "other_endings": ["in the same DFT with NdPt₂ ending in Pt₂, Nd at 1.0 Å, Pt₂ at 1.9 Å, Nd at 2.9 Å, which ranks 0.99 J/m² behind: electron barrier 0.11 eV, hole barrier 3.64 eV, dipole −1.62 eV and work of separation 1.41 J/m², with a bare work function of 4.32 eV for NdPt₂ and Nd–O nearest across (its joined cell's furthest atom, of O, moved 1.73 Å; less sure, for charge in r²SCAN's own bands, a rearranged joined cell and the start of a reaction or of mixing)", "in the same DFT with NdPt₂ ending in Pt, Nd at 1.0 Å, Pt₂ at 1.9 Å, Nd at 2.9 Å (the cut goes through a plane of Pt₂, and leaves it partly filled, with Pt), which ranks 1.03 J/m² behind: electron barrier 0.01 eV, hole barrier 3.74 eV, dipole −2.06 eV and work of separation 1.64 J/m², with a bare work function of 3.79 eV for NdPt₂ and Pt–O nearest across (its joined cell's furthest atom, of Nd, moved 1.71 Å; less sure, for charge in r²SCAN's own bands, a rearranged joined cell and the start of a reaction or of mixing)", "another pair of endings ties with the first, in this ranking or in the potential's alone, so its values could have come first"], "bonding": "shortest distance across 2.29 Å (Nd–O, the film's atom first); contacts within 1.17 times their covalent radii and 0.7 Å of both atoms' shortest: Nd–O 13.6 per nm² at 2.29–2.71 Å, Pt–Ge 2.3 per nm² at 2.35–2.38 Å", "structure": {"cell_A": [[2.875, 4.4, 0.0], [-14.376, 8.799, 0.0], [0.0, 0.0, 44.8]], "symbols": "O Ge O O Ge O O Ge O O Ge O O Ge O O Ge O O Ge O O Ge O O Ge O O Ge O O Ge O O Ge O O Ge O O Ge O O Ge O O Ge O O Ge O O Ge O O Ge O O Ge O O Ge O O Ge O O Ge O O Ge O O Ge O O Ge O O Ge O O Ge O O Ge O O Ge O O Ge O O Ge O O Ge O O Ge O O Ge O O Ge O O Ge O O Ge O O Ge O O Ge O O Ge O O Ge O O Ge O O Ge O O Ge O O Ge O O Ge O O Ge O O Ge O O Ge O O Ge O O Ge O O Ge O O Ge O O Ge O O Ge O Pt Pt Nd Pt Pt Nd Pt Pt Nd Pt Pt Nd Pt Pt Nd Pt Pt Nd Pt Pt Nd Pt Pt Nd Pt Pt Nd Pt Pt Nd Pt Pt Nd Pt Pt Nd Pt Pt Nd Pt Pt Nd Pt Pt Nd Pt Pt Nd Pt Pt Nd Pt Pt Nd", "substrate_atoms": 168, "positions_from_the_learned_potential_A": [[-11.5, 10.4, 7.13], [-10.06, 10.92, 8.11], [-11.5, 12.0, 8.88], [-10.06, 9.72, 9.49], [-11.5, 8.8, 10.3], [-12.94, 7.94, 11.15], [-11.5, 10.14, 11.66], [-10.06, 11.0, 12.51], [-11.5, 11.85, 13.36], [-10.06, 9.65, 13.85], [-11.5, 8.8, 14.71], [-12.94, 7.94, 15.56], [-11.5, 10.14, 16.05], [-10.06, 11.0, 16.91], [-11.5, 11.85, 17.76], [-10.06, 9.65, 18.25], [-11.5, 8.8, 19.11], [-12.93, 7.96, 20.04], [-11.52, 10.15, 20.5], [-10.06, 10.99, 21.35], [-11.6, 11.93, 22.14], [-10.18, 9.82, 22.78], [-11.63, 8.94, 23.49], [-10.42, 12.52, 24.47], [-8.63, 10.4, 7.13], [-10.06, 6.52, 8.11], [-11.5, 7.6, 8.88], [-7.19, 9.72, 9.49], [-8.63, 8.8, 10.3], [-10.06, 7.94, 11.15], [-8.63, 10.14, 11.66], [-10.06, 6.6, 12.51], [-11.5, 7.46, 13.36], [-7.19, 9.65, 13.85], [-8.63, 8.8, 14.71], [-10.06, 7.94, 15.56], [-8.63, 10.14, 16.05], [-10.06, 6.6, 16.91], [-11.5, 7.46, 17.76], [-7.19, 9.65, 18.25], [-8.63, 8.8, 19.11], [-10.05, 7.99, 20.06], [-8.6, 10.14, 20.58], [-10.04, 6.64, 21.39], [-11.51, 7.49, 22.34], [-7.03, 9.79, 22.88], [-8.47, 8.71, 23.72], [-10.89, 8.7, 25.05], [-5.75, 6.0, 7.13], [-4.31, 6.52, 8.11], [-5.75, 7.6, 8.88], [-4.31, 5.32, 9.49], [-5.75, 4.4, 10.3], [-4.31, 7.94, 11.15], [-5.75, 5.74, 11.66], [-4.31, 6.6, 12.51], [-5.75, 7.46, 13.36], [-4.31, 5.26, 13.85], [-5.75, 4.4, 14.71], [-4.31, 7.94, 15.56], [-5.75, 5.74, 16.05], [-4.31, 6.6, 16.91], [-5.75, 7.46, 17.76], [-4.31, 5.26, 18.25], [-5.75, 4.4, 19.11], [-4.3, 7.96, 19.99], [-5.76, 5.72, 20.5], [-4.31, 6.61, 21.24], [-5.69, 7.51, 22.13], [-4.26, 5.44, 22.71], [-5.63, 4.36, 23.43], [-4.09, 8.09, 24.43], [-8.63, 6.0, 7.13], [-7.19, 6.52, 8.11], [-8.63, 7.6, 8.88], [-7.19, 5.32, 9.49], [-5.75, 8.8, 10.3], [-7.19, 7.94, 11.15], [-8.63, 5.74, 11.66], [-7.19, 6.6, 12.51], [-8.63, 7.46, 13.36], [-7.19, 5.26, 13.85], [-5.75, 8.8, 14.71], [-7.19, 7.94, 15.56], [-8.63, 5.74, 16.05], [-7.19, 6.6, 16.91], [-8.63, 7.46, 17.76], [-7.19, 5.26, 18.25], [-5.75, 8.8, 19.11], [-7.18, 7.96, 20.0], [-8.61, 5.74, 20.54], [-7.19, 6.64, 21.3], [-8.57, 7.55, 22.23], [-7.09, 5.42, 22.81], [-5.59, 8.72, 23.45], [-6.61, 7.95, 24.7], [-2.88, 6.0, 7.13], [-1.44, 6.52, 8.11], [-2.88, 7.6, 8.88], [-1.44, 5.32, 9.49], [-2.88, 4.4, 10.3], [-4.31, 3.54, 11.15], [-2.88, 5.74, 11.66], [-1.44, 6.6, 12.51], [-2.88, 7.46, 13.36], [-1.44, 5.26, 13.85], [-2.88, 4.4, 14.71], [-4.31, 3.54, 15.56], [-2.88, 5.74, 16.05], [-1.44, 6.6, 16.91], [-2.88, 7.46, 17.76], [-1.44, 5.26, 18.25], [-2.88, 4.4, 19.11], [-4.29, 3.57, 19.99], [-2.86, 5.76, 20.48], [-1.45, 6.64, 21.27], [-2.84, 7.53, 22.14], [-1.46, 5.44, 22.8], [-2.87, 4.38, 23.49], [-4.25, 3.99, 24.58], [-0.0, 1.6, 7.13], [-12.94, 10.92, 8.11], [0.0, 3.2, 8.88], [-12.94, 9.72, 9.49], [0.0, 0.0, 10.3], [1.44, 3.54, 11.15], [-0.0, 1.34, 11.66], [1.44, 2.2, 12.51], [-0.0, 3.06, 13.36], [-12.94, 9.65, 13.85], [0.0, 0.0, 14.71], [1.44, 3.54, 15.56], [-0.0, 1.34, 16.05], [1.44, 2.2, 16.91], [-0.0, 3.06, 17.76], [-12.94, 9.65, 18.25], [0.0, 0.0, 19.11], [1.41, 3.56, 19.99], [-0.04, 1.32, 20.52], [1.41, 2.21, 21.27], [-0.05, 3.13, 22.13], [-13.07, 9.84, 22.8], [2.69, 4.32, 23.47], [1.22, 3.82, 24.55], [-0.0, 6.0, 7.13], [-1.44, 2.12, 8.11], [-2.88, 3.2, 8.88], [-1.44, 0.92, 9.49], [0.0, 4.4, 10.3], [-1.44, 3.54, 11.15], [-0.0, 5.74, 11.66], [-1.44, 2.2, 12.51], [-2.88, 3.06, 13.36], [1.44, 5.26, 13.85], [-0.0, 4.4, 14.71], [-1.44, 3.54, 15.56], [-0.0, 5.74, 16.05], [-1.44, 2.2, 16.91], [-2.88, 3.06, 17.76], [1.44, 5.26, 18.25], [-0.0, 4.4, 19.11], [-1.45, 3.56, 19.99], [-0.03, 5.72, 20.53], [-1.46, 2.23, 21.28], [-2.88, 3.11, 22.19], [-1.51, 1.04, 22.8], [-0.07, 4.37, 23.42], [-1.45, 3.81, 24.54], [-10.88, 7.99, 37.66], [-9.44, 10.1, 37.67], [-7.77, 7.58, 37.33], [-7.5, 10.49, 35.79], [-5.15, 9.05, 35.78], [-10.16, 9.04, 34.97], [-7.05, 8.66, 33.85], [-8.49, 6.48, 33.85], [-8.72, 11.24, 32.87], [-6.57, 6.8, 31.88], [-8.95, 8.27, 31.91], [-6.31, 9.73, 30.9], [-10.89, 7.91, 30.01], [-9.43, 10.13, 30.04], [-8.13, 7.77, 28.56], [-7.54, 10.44, 28.03], [-7.98, 4.89, 28.03], [-9.17, 10.99, 25.64], [-6.09, 5.06, 37.66], [-4.64, 7.16, 37.67], [-2.97, 4.65, 37.33], [-2.71, 7.55, 35.79], [-0.36, 6.12, 35.78], [-5.37, 6.11, 34.97], [-2.25, 5.73, 33.85], [-3.7, 3.54, 33.85], [-3.93, 8.3, 32.87], [-1.76, 3.93, 31.83], [-4.15, 5.38, 31.86], [-1.53, 6.79, 30.89], [-5.99, 5.02, 29.86], [-4.72, 7.32, 29.93], [-3.15, 4.63, 28.75], [-2.71, 7.4, 28.03], [-0.38, 6.04, 27.93], [-5.18, 7.12, 26.38], [-1.3, 2.13, 37.66], [0.15, 4.23, 37.67], [-12.56, 10.51, 37.33], [2.08, 4.62, 35.79], [-9.95, 11.98, 35.78], [-0.58, 3.17, 34.97], [-11.84, 11.59, 33.85], [-13.28, 9.41, 33.85], [0.86, 5.37, 32.87], [-11.39, 9.78, 31.91], [0.6, 2.44, 31.86], [-11.2, 12.74, 30.9], [-1.38, 2.09, 29.89], [0.26, 4.13, 29.75], [-12.25, 10.29, 28.65], [-0.63, 0.42, 27.92], [-10.02, 11.93, 28.12], [-0.33, 3.35, 26.72]], "relaxed_positions_A": [[-11.5, 10.4, 7.13], [-10.06, 10.92, 8.11], [-11.5, 12.0, 8.88], [-10.06, 9.72, 9.49], [-11.5, 8.8, 10.3], [-12.94, 7.94, 11.15], [-11.5, 10.14, 11.66], [-10.06, 11.0, 12.51], [-11.5, 11.85, 13.36], [-10.06, 9.65, 13.85], [-11.5, 8.8, 14.71], [-12.94, 7.94, 15.56], [-11.5, 10.14, 16.05], [-10.06, 11.0, 16.91], [-11.5, 11.85, 17.76], [-10.06, 9.65, 18.25], [-11.5, 8.8, 19.11], [-12.94, 7.92, 19.95], [-11.54, 10.09, 20.43], [-10.15, 10.97, 21.37], [-11.53, 11.92, 22.06], [-10.27, 9.67, 22.7], [-11.77, 8.82, 23.39], [-10.35, 12.48, 24.44], [-8.63, 10.4, 7.13], [-10.06, 6.52, 8.11], [-11.5, 7.6, 8.88], [-7.19, 9.72, 9.49], [-8.63, 8.8, 10.3], [-10.06, 7.94, 11.15], [-8.63, 10.14, 11.66], [-10.06, 6.6, 12.51], [-11.5, 7.46, 13.36], [-7.19, 9.65, 13.85], [-8.63, 8.8, 14.71], [-10.06, 7.94, 15.56], [-8.63, 10.14, 16.05], [-10.06, 6.6, 16.91], [-11.5, 7.46, 17.76], [-7.19, 9.65, 18.25], [-8.63, 8.8, 19.11], [-10.05, 7.92, 19.98], [-8.63, 10.12, 20.52], [-10.05, 6.55, 21.35], [-11.54, 7.38, 22.29], [-7.07, 9.7, 22.78], [-8.67, 5.88, 25.65], [-10.86, 8.69, 24.94], [-5.75, 6.0, 7.13], [-4.31, 6.52, 8.11], [-5.75, 7.6, 8.88], [-4.31, 5.32, 9.49], [-5.75, 4.4, 10.3], [-4.31, 7.94, 11.15], [-5.75, 5.74, 11.66], [-4.31, 6.6, 12.51], [-5.75, 7.46, 13.36], [-4.31, 5.26, 13.85], [-5.75, 4.4, 14.71], [-4.31, 7.94, 15.56], [-5.75, 5.74, 16.05], [-4.31, 6.6, 16.91], [-5.75, 7.46, 17.76], [-4.31, 5.26, 18.25], [-5.75, 4.4, 19.11], [-4.29, 7.93, 19.93], [-5.76, 5.74, 20.45], [-4.32, 6.62, 21.23], [-5.68, 7.53, 22.12], [-4.26, 5.37, 22.61], [-5.66, 4.35, 23.35], [-4.04, 7.96, 24.35], [-8.63, 6.0, 7.13], [-7.19, 6.52, 8.11], [-8.63, 7.6, 8.88], [-7.19, 5.32, 9.49], [-5.75, 8.8, 10.3], [-7.19, 7.94, 11.15], [-8.63, 5.74, 11.66], [-7.19, 6.6, 12.51], [-8.63, 7.46, 13.36], [-7.19, 5.26, 13.85], [-5.75, 8.8, 14.71], [-7.19, 7.94, 15.56], [-8.63, 5.74, 16.05], [-7.19, 6.6, 16.91], [-8.63, 7.46, 17.76], [-7.19, 5.26, 18.25], [-5.75, 8.8, 19.11], [-7.18, 7.94, 19.95], [-8.59, 5.7, 20.47], [-7.2, 6.65, 21.31], [-8.61, 7.42, 22.19], [-7.05, 5.36, 22.73], [-5.63, 8.81, 23.51], [-6.59, 7.7, 24.67], [-2.88, 6.0, 7.13], [-1.44, 6.52, 8.11], [-2.88, 7.6, 8.88], [-1.44, 5.32, 9.49], [-2.88, 4.4, 10.3], [-4.31, 3.54, 11.15], [-2.88, 5.74, 11.66], [-1.44, 6.6, 12.51], [-2.88, 7.46, 13.36], [-1.44, 5.26, 13.85], [-2.88, 4.4, 14.71], [-4.31, 3.54, 15.56], [-2.88, 5.74, 16.05], [-1.44, 6.6, 16.91], [-2.88, 7.46, 17.76], [-1.44, 5.26, 18.25], [-2.88, 4.4, 19.11], [-4.3, 3.55, 19.95], [-2.86, 5.75, 20.44], [-1.42, 6.62, 21.25], [-2.82, 7.49, 22.09], [-1.46, 5.44, 22.76], [-2.84, 4.4, 23.47], [-4.28, 4.29, 24.65], [-0.0, 1.6, 7.13], [-12.94, 10.92, 8.11], [0.0, 3.2, 8.88], [-12.94, 9.72, 9.49], [0.0, 0.0, 10.3], [1.44, 3.54, 11.15], [-0.0, 1.34, 11.66], [1.44, 2.2, 12.51], [0.0, 3.06, 13.36], [-12.94, 9.65, 13.85], [0.0, 0.0, 14.71], [1.44, 3.54, 15.56], [0.0, 1.34, 16.05], [1.44, 2.2, 16.91], [0.0, 3.06, 17.76], [-12.94, 9.65, 18.25], [0.0, 0.0, 19.11], [1.41, 3.57, 19.95], [-0.0, 1.37, 20.48], [1.48, 2.23, 21.33], [-0.05, 3.14, 22.13], [-13.07, 9.89, 22.8], [2.75, 5.0, 24.27], [1.17, 3.87, 24.64], [-0.0, 6.0, 7.13], [-1.44, 2.12, 8.11], [-2.88, 3.2, 8.88], [-1.44, 0.92, 9.49], [0.0, 4.4, 10.3], [-1.44, 3.54, 11.15], [-0.0, 5.74, 11.66], [-1.44, 2.2, 12.51], [-2.88, 3.06, 13.36], [1.44, 5.26, 13.85], [0.0, 4.4, 14.71], [-1.44, 3.54, 15.56], [0.0, 5.74, 16.05], [-1.44, 2.2, 16.91], [-2.88, 3.06, 17.76], [1.44, 5.26, 18.25], [0.0, 4.4, 19.11], [-1.46, 3.55, 19.98], [-0.0, 5.75, 20.49], [-1.42, 2.18, 21.32], [-2.9, 3.13, 22.18], [-1.52, 1.04, 22.8], [-0.01, 4.39, 23.4], [-1.46, 3.84, 24.52], [-10.65, 8.17, 36.94], [-9.2, 10.27, 36.95], [-7.53, 7.76, 36.61], [-7.27, 10.66, 35.07], [-4.92, 9.22, 35.07], [-9.93, 9.21, 34.26], [-6.81, 8.83, 33.14], [-8.25, 6.65, 33.13], [-8.49, 11.41, 32.15], [-6.36, 6.96, 31.18], [-8.7, 8.49, 31.18], [-6.08, 9.92, 30.23], [-10.71, 8.16, 29.33], [-9.28, 10.35, 29.26], [-7.75, 7.9, 28.11], [-7.29, 10.65, 27.47], [-7.52, 4.88, 27.44], [-8.71, 8.72, 24.11], [-5.85, 5.24, 36.94], [-4.41, 7.34, 36.95], [-2.74, 4.82, 36.61], [-2.47, 7.73, 35.07], [-0.13, 6.29, 35.07], [-5.14, 6.28, 34.26], [-2.02, 5.9, 33.14], [-3.46, 3.72, 33.13], [-3.7, 8.48, 32.15], [-1.62, 4.05, 31.21], [-3.93, 5.59, 31.26], [-1.32, 6.97, 30.24], [-5.66, 5.07, 29.29], [-4.49, 7.41, 29.29], [-2.75, 4.71, 28.19], [-2.51, 7.49, 27.41], [-0.15, 6.29, 27.42], [-5.04, 6.56, 25.92], [-1.06, 2.3, 36.94], [0.38, 4.4, 36.95], [-12.32, 10.69, 36.61], [2.32, 4.8, 35.07], [-9.71, 12.16, 35.07], [-0.34, 3.35, 34.26], [-11.6, 11.77, 33.14], [-13.05, 9.59, 33.13], [1.1, 5.54, 32.15], [-11.14, 9.99, 31.23], [0.8, 2.65, 31.28], [-10.84, 12.92, 30.01], [-1.1, 2.18, 29.33], [0.23, 4.44, 29.34], [-12.32, 8.03, 26.59], [-0.65, 0.15, 27.56], [-11.92, 10.56, 28.29], [-0.01, 2.92, 26.41]], "largest_force_eV_per_A": 0.094}, "notes_on_the_results": {"warnings": ["The joined cell has rearranged, moving an atom of Ge in GeO₂ by 3.6 Å and an atom of Nd in NdPt₂ by 3.1 Å, and another search could end elsewhere.", "The crystals have begun to react or mix, and the values include that. These atoms have lost at least half of their shortest bonds to their own crystal, and are bonded to the other: 1 Ge of GeO₂ (from O to Pt), 2 O of GeO₂ (from Ge to Nd) and 2 Nd of NdPt₂ (from Pt to O).", "Alone, the slab of NdPt₂ has rearranged, moving an atom of Nd by 2.9 Å. Its bare levels are that slab's, and the work is measured against it."]}, "run_times": ["structure search with the learned potential PET-MAD and D3 (222 atoms): 1,021 s on 16 vCPUs (AMD EPYC).", "r²SCAN+rVV10 potentials and edges of a bulk crystal in our DFT code (6 atoms): 4 s on 16 vCPUs (AMD EPYC).", "HSE06 band edges of a bulk crystal in our DFT code (6 atoms): 5 s on 16 vCPUs (AMD EPYC).", "r²SCAN+rVV10 relaxation of a slab in our DFT code, 11 runs (54 to 222 atoms): 89 to 3,916 s each on 16 vCPUs (AMD EPYC, Intel Xeon).", "r²SCAN+rVV10 single point of a slab in our DFT code, 3 runs (222 atoms): 223 to 313 s each on 60 vCPUs (AMD EPYC, Intel Xeon).", "r²SCAN+rVV10 single point of a slab in our DFT code, 4 runs (54 to 168 atoms): 54 to 149 s each on 16 vCPUs (AMD EPYC)."]}